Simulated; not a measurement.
{"material": "Cmc2₁ K₂Se₃(100) on F-43m CdSe(110)", "family": "junctions of semiconductors and insulators", "design": {"substrate": "CdSe F-43m", "film": "K2Se3", "fit": 1}, "method": "One abrupt interface between two stoichiometric slabs in vacuum, at 0 K, with the film strained to the substrate. Indices are on the axes of each space group's standard setting. Each crystal was relaxed beforehand in r²SCAN+rVV10 in VASP. The learned potential PET-MAD ranked its faces and endings, and with D3 chose the arrangement, and but for magnetic metals and some other magnets set the film's thinning and inner displacements and each slab's far face, which DFT holds as they are. r²SCAN+rVV10 in our DFT code (PAW, 480 eV, dipole correction) relaxed up to 6 Å on each side of the interface, and the same atoms of each slab alone, for up to three pairs of endings. The values are those of the pair with the highest work of separation less the cost of its two cuts, which is the potential's less what the bare slabs gain in DFT. Band edges are those of the unstrained bulk crystals in HSE06, plus any spin–orbit shift from r²SCAN in VASP, lined up by the atoms' potentials in each slab's middle, and followed to the interface along any field there.", "check_against_measurements": {"summary": "The valence offsets were compared with published measurements on 103 pairs, whatever face was measured, and the conduction offsets on 40, many of them derived from measured gaps. They were 0.91 and 0.93 eV off (root mean square). Half of the valence offsets were within 0.38 eV, but 19 missed by over 1 eV, and the worst by 3.9 eV. Sorted afterwards, those with a face that is said to be made neutral by a partly filled plane, or with a warning of a field, did no better than predicting no change, and those with a gap of over 6 eV were about 1.2 eV off. The work and the dipole are unchecked. About a fifth of the library was added after this comparison: most of its magnets, ordered alloys and semimetals, every crystal of over 24 atoms, and those with Pr, Nd or a noble gas.", "properties": {"valence offset": {"bar": "missed, with a mean error in a change of 0.92 eV, against a bar of 0.35 and 1.76 for predicting no change", "least_change_taken_as_resolved": "0.95 eV"}, "conduction offset": {"bar": "missed, with a mean error in a change of 0.70 eV, against a bar of 0.35 and 1.42 for predicting no change", "least_change_taken_as_resolved": "0.95 eV"}}}, "known_limit": "Our DFT code often warns that a k-mesh, which is shifted off Γ, lacks the crystal's symmetry. For 107 bulk crystals with that warning, the HSE06 gaps were within 0.1 eV of VASP's. Its effect on the slabs is untested.", "warnings": ["Nothing tests how far the two crystals would react in time, or whether this interface could be grown. Other faces, endings or oxygen contents can give very different values."], "caution": "Some of these results are doubtful; see the notes after them.", "substrate": {"formula": "CdSe", "space_group": "F-43m", "lattice_lengths_A": [6.111, 6.111, 6.111], "face": "(110)", "cells_in_the_ending": 1, "outer_planes_before_relaxing": "CdSe, CdSe at 2.2 Å", "on_the_relaxed_bare_face": "each element's outermost atom lies at a depth of 0.0 Å for Se and 0.7 Å for Cd", "hse06_gap_eV": 1.39, "r2scan_rvv10_gap_without_spin_orbit_coupling_eV": 1.01, "spin_orbit_coupling_included": true, "bare_ionisation_energy_eV": 6.18, "bare_electron_affinity_eV": 4.79}, "film": {"formula": "K2Se3", "space_group": "Cmc2_1", "lattice_lengths_A": [7.626, 10.361, 7.578], "face": "(100)", "cells_in_the_ending": 1, "outer_planes_before_relaxing": "Se₂, K₄Se₂ at 1.9 Å (the cut goes through a plane of Se₄, and leaves it partly filled, with Se₂)", "on_the_relaxed_bare_face": "each element's outermost atom lies at a depth of 0.0 Å for Se and 1.6 Å for K", "note": "The lattice lengths are the unstrained crystal's, and the bare levels the strained film's.", "hse06_gap_eV": 1.48, "r2scan_rvv10_gap_without_spin_orbit_coupling_eV": 0.92, "spin_orbit_coupling_included": true, "bare_ionisation_energy_eV": 5.7, "bare_electron_affinity_eV": 4.21}, "fit": "1 cell of K₂Se₃(100) on 3 of CdSe(110), with [001] along [1-1-2], in 79.2 Å² and 126 atoms; the film is strained by +2.2% and −1.2% in the plane and −0.2% along its normal", "values": {"valence_offset_eV": -0.11, "conduction_offset_eV": -0.02, "work_of_separation_J_per_m2": 0.56, "shortest_distance_across_A": 2.69, "interface_dipole_eV": -0.6, "alignment": "between types I and II, as the two conduction edges are nearly level"}, "standard_errors": {}, "definitions": {"valence_offset_eV": "The film's valence edge less the substrate's.", "conduction_offset_eV": "The film's conduction edge less the substrate's.", "work_of_separation_J_per_m2": "The energy to part the interface into two relaxed slabs, with the film still strained.", "shortest_distance_across_A": "The shortest distance between an atom of the substrate and one of the film.", "interface_dipole_eV": "How far joining raises the film's levels against the substrate's, from where a common vacuum level puts them."}, "search": ["the learned potential PET-MAD, with D3's dispersion, relaxed 32 placings, and has a work of separation of 0.58 J/m² for this one", "CdSe ends, before relaxing and in one cell of its face, in CdSe, CdSe at 2.2 Å", "K₂Se₃ ends, before relaxing and in one cell of its face, in Se₂, K₄Se₂ at 1.9 Å (the cut goes through a plane of Se₄, and leaves it partly filled, with Se₂)"], "other_endings": [], "bonding": "shortest distance across 2.69 Å (Se–Cd, the film's atom first); contacts within 1.17 times their covalent radii and 0.7 Å of both atoms' shortest: Se–Cd 2.5 per nm² at 2.69–2.70 Å, K–Se 3.8 per nm² at 3.30–3.36 Å", "structure": {"cell_A": [[4.321, 6.111, 0.0], [-8.642, 6.111, 0.0], [0.0, 0.0, 60.48]], "symbols": "Cd Se Cd Se Cd Se Cd Se Cd Se Cd Se Cd Se Cd Se Cd Se Cd Se Cd Se Cd Se Cd Se Cd Se Cd Se Cd Se Cd Se Cd Se Cd Se Cd Se Cd Se Cd Se Cd Se Cd Se Cd Se Cd Se Cd Se Cd Se Cd Se Cd Se Cd Se Cd Se Cd Se Se Se K K K K Se Se Se Se Se Se K K K K Se Se Se Se Se Se K K K K Se Se Se Se Se Se K K K K Se Se Se Se Se Se K K K K Se Se Se Se Se Se K K K K Se Se Se Se", "substrate_atoms": 66, "positions_from_the_learned_potential_A": [[-4.32, 6.59, 8.01], [-2.15, 7.8, 7.28], [-2.16, 9.18, 9.5], [-4.32, 10.71, 9.67], [-4.32, 6.15, 11.83], [-2.16, 7.68, 11.74], [-2.16, 9.17, 13.93], [-4.32, 10.69, 13.93], [-4.32, 6.11, 16.09], [-2.16, 7.64, 16.09], [-2.16, 9.17, 18.26], [-4.32, 10.69, 18.26], [-4.32, 6.11, 20.42], [-2.16, 7.64, 20.42], [-2.16, 9.17, 22.58], [-4.32, 10.69, 22.58], [-4.29, 6.17, 24.68], [-2.12, 7.67, 24.75], [-2.13, 9.27, 26.89], [-4.36, 10.65, 26.72], [-4.26, 6.47, 28.79], [-2.07, 7.93, 29.15], [0.0, 0.48, 8.01], [-6.48, 7.8, 7.28], [2.17, 3.07, 9.5], [0.0, 4.6, 9.67], [0.01, 0.04, 11.83], [-6.48, 7.68, 11.74], [2.16, 3.06, 13.93], [-0.0, 4.58, 13.93], [0.0, 0.0, 16.09], [-6.48, 7.64, 16.09], [2.16, 3.06, 18.26], [-0.0, 4.58, 18.26], [-0.0, 0.0, 20.42], [-6.48, 7.64, 20.42], [2.16, 3.06, 22.58], [-0.0, 4.58, 22.58], [-0.04, 0.08, 24.67], [-6.49, 7.65, 24.75], [-6.48, 9.09, 27.0], [-0.0, 4.53, 26.85], [-8.62, 6.11, 28.8], [-6.55, 7.71, 29.22], [0.0, 6.59, 8.01], [-2.15, 1.69, 7.28], [-2.16, 3.07, 9.5], [-4.32, 4.6, 9.67], [0.01, 6.15, 11.83], [-2.16, 1.57, 11.74], [-2.16, 3.06, 13.93], [-4.32, 4.58, 13.93], [0.0, 6.11, 16.09], [2.16, 7.64, 16.09], [-2.16, 3.06, 18.26], [-4.32, 4.58, 18.26], [0.0, 6.11, 20.42], [-2.16, 1.53, 20.42], [-2.16, 3.06, 22.58], [-4.32, 4.58, 22.58], [0.02, 6.12, 24.7], [-2.19, 1.61, 24.81], [-2.2, 3.06, 27.11], [-4.28, 4.67, 26.84], [-0.03, 6.55, 28.45], [2.2, 7.6, 29.24], [-0.3, 7.23, 53.2], [0.78, 1.83, 53.2], [-6.38, 5.82, 51.2], [-2.81, 7.88, 51.21], [2.63, 6.36, 51.58], [-1.0, 4.35, 51.6], [1.91, 2.88, 51.42], [0.3, 8.62, 51.41], [0.68, 2.23, 49.47], [0.08, 7.23, 49.47], [-4.29, 10.31, 49.47], [-3.6, 5.25, 49.47], [-2.06, 2.82, 47.59], [1.57, 4.84, 47.59], [-1.43, 9.52, 47.58], [-5.3, 7.66, 47.59], [-2.38, 6.15, 47.59], [-3.86, 11.75, 47.59], [-3.61, 5.3, 45.71], [-4.22, 10.3, 45.71], [0.11, 7.24, 45.65], [0.7, 2.25, 45.65], [-6.38, 5.88, 43.78], [-2.76, 7.9, 43.78], [2.89, 6.47, 43.78], [-0.98, 4.6, 43.78], [1.94, 3.09, 43.78], [0.46, 8.69, 43.78], [0.71, 2.24, 41.91], [0.1, 7.24, 41.9], [-4.21, 10.29, 41.85], [-3.62, 5.31, 41.85], [-2.06, 2.82, 39.98], [1.57, 4.84, 39.97], [-1.43, 9.52, 39.97], [-5.3, 7.66, 39.97], [-2.38, 6.15, 39.98], [-3.86, 11.75, 39.97], [-3.61, 5.3, 38.1], [-4.22, 10.3, 38.1], [0.11, 7.24, 38.04], [0.7, 2.25, 38.04], [-6.38, 5.88, 36.17], [-2.76, 7.9, 36.17], [2.89, 6.47, 36.17], [-0.98, 4.6, 36.17], [1.94, 3.09, 36.17], [0.46, 8.69, 36.17], [0.72, 2.25, 34.27], [0.06, 7.26, 34.27], [-4.26, 10.3, 34.3], [-3.63, 5.28, 34.31], [-1.96, 2.62, 32.38], [1.45, 4.9, 32.39], [-1.74, 9.3, 32.21], [-5.34, 7.46, 32.29], [-2.47, 5.9, 32.33], [-3.96, 11.78, 32.46], [-3.65, 4.68, 30.68], [-4.58, 10.32, 30.69]], "relaxed_positions_A": [[-4.32, 6.59, 8.01], [-2.15, 7.8, 7.28], [-2.16, 9.18, 9.5], [-4.32, 10.71, 9.67], [-4.32, 6.15, 11.83], [-2.16, 7.68, 11.74], [-2.16, 9.17, 13.93], [-4.32, 10.69, 13.93], [-4.32, 6.11, 16.09], [-2.16, 7.64, 16.09], [-2.16, 9.17, 18.26], [-4.32, 10.69, 18.26], [-4.32, 6.11, 20.42], [-2.16, 7.64, 20.42], [-2.16, 9.17, 22.58], [-4.32, 10.69, 22.58], [-4.29, 6.17, 24.68], [-2.12, 7.67, 24.75], [-2.12, 9.27, 26.89], [-4.35, 10.65, 26.72], [-4.25, 6.48, 28.78], [-2.06, 7.94, 29.15], [0.0, 0.48, 8.01], [-6.48, 7.8, 7.28], [2.17, 3.07, 9.5], [0.0, 4.6, 9.67], [0.01, 0.04, 11.83], [-6.48, 7.68, 11.74], [2.16, 3.06, 13.93], [0.0, 4.58, 13.93], [0.0, 0.0, 16.09], [-6.48, 7.64, 16.09], [2.16, 3.06, 18.26], [0.0, 4.58, 18.26], [0.0, 0.0, 20.42], [-6.48, 7.64, 20.42], [2.16, 3.06, 22.58], [0.0, 4.58, 22.58], [-0.04, 0.08, 24.66], [-6.49, 7.65, 24.75], [-6.47, 9.08, 27.0], [0.0, 4.52, 26.86], [-8.61, 6.11, 28.8], [-6.54, 7.7, 29.22], [0.0, 6.59, 8.01], [-2.15, 1.69, 7.28], [-2.16, 3.07, 9.5], [-4.32, 4.6, 9.67], [0.01, 6.15, 11.83], [-2.16, 1.57, 11.74], [-2.16, 3.06, 13.93], [-4.32, 4.58, 13.93], [0.0, 6.11, 16.09], [2.16, 7.64, 16.09], [-2.16, 3.06, 18.26], [-4.32, 4.58, 18.26], [0.0, 6.11, 20.42], [-2.16, 1.53, 20.42], [-2.16, 3.06, 22.58], [-4.32, 4.58, 22.58], [0.02, 6.12, 24.7], [-2.19, 1.6, 24.81], [-2.19, 3.04, 27.1], [-4.27, 4.67, 26.85], [-0.03, 6.54, 28.45], [2.2, 7.6, 29.24], [-0.3, 7.25, 53.18], [0.79, 1.86, 53.18], [-6.38, 5.85, 51.18], [-2.81, 7.91, 51.19], [2.64, 6.38, 51.56], [-0.99, 4.37, 51.58], [1.91, 2.91, 51.4], [0.3, 8.65, 51.39], [0.69, 2.26, 49.45], [0.09, 7.26, 49.45], [-4.28, 10.34, 49.45], [-3.59, 5.28, 49.45], [-2.05, 2.85, 47.57], [1.57, 4.87, 47.57], [-1.43, 9.55, 47.56], [-5.3, 7.68, 47.56], [-2.38, 6.18, 47.57], [-3.86, 11.78, 47.57], [-3.6, 5.32, 45.69], [-4.21, 10.32, 45.69], [0.11, 7.27, 45.63], [0.71, 2.28, 45.63], [-6.37, 5.9, 43.76], [-2.75, 7.93, 43.76], [2.89, 6.5, 43.76], [-0.98, 4.63, 43.76], [1.95, 3.12, 43.76], [0.46, 8.72, 43.76], [0.72, 2.27, 41.89], [0.11, 7.27, 41.88], [-4.21, 10.32, 41.83], [-3.61, 5.33, 41.83], [-2.05, 2.85, 39.95], [1.57, 4.87, 39.95], [-1.43, 9.55, 39.95], [-5.3, 7.68, 39.95], [-2.38, 6.18, 39.96], [-3.86, 11.78, 39.95], [-3.6, 5.32, 38.08], [-4.21, 10.32, 38.08], [0.11, 7.27, 38.02], [0.71, 2.28, 38.02], [-6.37, 5.9, 36.15], [-2.75, 7.93, 36.15], [2.89, 6.5, 36.15], [-0.98, 4.63, 36.15], [1.95, 3.12, 36.15], [0.46, 8.72, 36.15], [0.71, 2.24, 34.28], [0.04, 7.25, 34.28], [-4.27, 10.3, 34.3], [-3.66, 5.29, 34.32], [-1.97, 2.6, 32.37], [1.43, 4.89, 32.35], [-1.74, 9.32, 32.2], [-5.34, 7.46, 32.28], [-2.46, 5.9, 32.36], [-3.96, 11.79, 32.48], [-3.65, 4.69, 30.7], [-4.57, 10.32, 30.7]], "largest_force_eV_per_A": 0.022}, "notes_on_the_results": {"warnings": ["K₂Se₃'s bare levels, and so the dipole, are those of its partly filled plane, and may be far from a real surface's. So may the line-up, where the crystals hardly bond."]}, "run_times": ["structure search with the learned potential PET-MAD and D3 (126 atoms): 142 s on 16 vCPUs (Intel Xeon).", "r²SCAN+rVV10 potentials and edges of a bulk crystal in our DFT code, 2 runs (2 to 10 atoms): 6 to 14 s each on 16 vCPUs (AMD EPYC, Intel Xeon).", "HSE06 band edges of a bulk crystal in our DFT code, 2 runs (2 to 10 atoms): 11 to 18 s each on 16 vCPUs (AMD EPYC, Intel Xeon).", "r²SCAN+rVV10 relaxation of a slab in our DFT code, 3 runs (60 to 126 atoms): 50 to 210 s each on 16 vCPUs (AMD EPYC, Intel Xeon).", "r²SCAN+rVV10 single point of a slab in our DFT code, 3 runs (60 to 126 atoms): 71 to 255 s each on 16 vCPUs (AMD EPYC, Intel Xeon)."]}